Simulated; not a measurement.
{"reaction": "IrCp + HI → IrHCpI", "what": "Oxidative addition in the gas: the metal inserts into the I–H bond of HI.", "abbreviations": {"Cp": "cyclopentadienyl, C5H5"}, "about": "One reaction of two uncharged molecules in the gas. The first is a precursor for atomic layer or chemical vapour deposition, a fragment of one or the product of its earlier exchanges, and the other a co-reactant, etchant, by-product or radical that it may meet. Such reactions run where doses overlap, and are only analogues of those on a surface. The reaction was listed by rule, so the same pair may react faster in another way, and its molecules may never have been made. Each is taken as a monomer, though some, such as BH3 and many of Al's, dimerise. Formulas show which atoms are joined, and no multiple bonds.", "method": {"program": "PySCF 2.15.1, in Gaussian basis sets with density fitting. Elements beyond Kr have scalar-relativistic core potentials, and lighter ones no relativity.", "search": "The learned potential OrbMol-v2 searched each molecule's shapes, conformers and spins. It sought the path from random guesses with the bonds half made, and by drawing the free molecules together, and followed each saddle down on both sides. Isomers of one complex are taken to interconvert freely.", "structures": "The lowest few forms of each molecule and the lowest path's saddles were relaxed in ωB97X-D3(BJ), in def2-TZVP with def2-SVP on C and H. So were that path's intermediates, and the reactants' complex and the deepest one where the potential binds them by over 34 kJ/mol, in one whole spin. That functional also gave the harmonic vibrations (by finite differences), the dipoles, the Mayer bond orders and the Hirshfeld charges, whose free atoms are spherical, spin-restricted Hartree–Fock ones.", "energies": "Single points on those structures in def2-TZVPD, with no counterpoise correction. ωB97M-V is the main method, and each molecule has the spin that is lowest in it. Open shells are unrestricted, and so is a singlet saddle, pair's complex or molecule with a partly filled d shell, where ωB97X-D3(BJ) finds that lower. Those states were tested for stability only in that functional, from which the others start. The d⁰ molecules of Cr, Ru and Os were tested too, unless a doubt says otherwise, but are taken as open shells only where all four functionals prefer that by 8 kJ/mol or more, since exact exchange favours it. Other singlet molecules are restricted and untested. r²SCAN has no exact exchange, and usually puts barriers too low. Spin–orbit coupling is left out, but for the levels of free O, OH and halogen atoms, which are from separate first-order PBE0 runs in our DFT code.", "CCSD(T)": "On restricted Hartree–Fock orbitals with a frozen core, in def2-TZVPP, plus MP2's change on going to def2-QZVPP. It isn't extrapolated to a complete basis. Transition metals' outer s and p shells, and the d shells of Ga to Br and In to I, are correlated in these valence bases with no counterpoise correction, which overbinds their saddles and complexes (by up to 26 kJ/mol, or 39%, in a few tests in MP2).", "thermal_terms": "Ideal gases at 1 bar, of rigid rotors with unscaled harmonic vibrations, each in one conformer. The entropy of modes under about 100 cm⁻¹ is damped by Grimme's formula. All the methods share these terms.", "rates": "Transition-state theory from the free reactants over each saddle, with Eckart's tunnelling. That is in series with their meeting, as hard spheres 5 Å across, and with the products' parting, by detailed balance with such a meeting (or for a single product, with its falling apart at kT/h). They're forward rates, in the limit of high pressure, with any complex in a steady state. An error of 10 kJ/mol changes one eightfold at 300 °C. The shared entropies' error can be tenfold too, and isn't in the spread."}, "known_errors": ["Against measurements on small molecules, ωB97M-V missed three of our five marks. Its reaction enthalpies are off by 7 kJ/mol on average (8%) in 27 cases with no transition metal, which passed, and by 20 (24%) in 14 with one, which missed. Its 16 rates of abstraction are off threefold on average, which passed. Its 12 other rates are off twentyfold, and their changes between like cases by 106%, which missed. The worst are its only two of transition metals: Ti(NMe2)4 with NH3 is ten million times too slow, for no known reason, and Fe(CO)4 with H2, which changes spin, 20,000 times too fast. Its 20 activation energies are off by 7 kJ/mol (42%), which missed. In that order CCSD(T), which lacks that Ti case, is off by 6%, 16%, elevenfold, eightfold and 21%. Four more cases have no calculated rate. Nearly all the rates are of silanes and germanes, and none is of Mo, W, Ru, Rh or Ir, nor of an exchange between centres, a silylation, an addition to an oxo or a transfer of O.", "In 47 random cases with a rate, most of them small, a separate search from other random starts gave one over ten times higher in 1 (2%), by 300,000 times, and over ten times lower in 2.", "DFT refines only the potential's lowest saddle for a stage, unless that fails. "], "molecules": {"IrCp": {"spin": "triplet", "other_spins_over_it_kJ_mol": {"singlet, as one determinant that mixes spins (⟨S²⟩ is 1.03 in ωB97M-V), so the pure spin's gap can be twice this": {"ωB97M-V": 25.5, "PW6B95-D3(BJ)": 26.3, "PBE0-D3(BJ)": 30.0, "r²SCAN-D4": 35.9}}, "charges_e": ["Ir +0.05"], "dipole_D": 0.71, "symmetry_number": 1}, "HI": {"spin": "singlet", "reacting_bonds": ["I–H 1.61 Å, order 0.99"], "charges_e": ["I -0.06"], "dipole_D": 0.51, "symmetry_number": 1}, "IrHCpI": {"spin": "singlet", "reacting_bonds": ["Ir–I 2.54 Å, order 1.00", "Ir–H 1.60 Å, order 0.93"], "charges_e": ["Ir +0.09"], "dipole_D": 5.6, "symmetry_number": 1}}, "the_parted_bond_in_the_product": "I–H 2.92 Å, order 0.02", "reaction_enthalpy_at_298_K_kJ_mol": {"ωB97M-V": -368.2, "PW6B95-D3(BJ)": -376.6, "PBE0-D3(BJ)": -380.4, "r²SCAN-D4": -384.2, "CCSD(T)": -399.7, "range": "31.5 kJ/mol, 8% of their mean size", "signs": "agree"}, "of_which_zero_point_kJ_mol": 14.9, "reaction_entropy_at_298_K_J_mol_K": -168.2, "ωB97M-V_reaction_free_energy_at_1_bar_kJ_mol": {"100 °C": -305.2, "200 °C": -287.9, "300 °C": -270.6, "400 °C": -253.4}, "paths": [{"whole_spin": "singlet", "tries": 80, "path": "The lowest found. A lower one may exist.", "stages": [{"no_barrier": "On the potential the free reactants can fall together into the product with no barrier. ωB97X-D3(BJ) single points at 20 places on that approach, from +30 to -417 kJ/mol over those molecules in their lowest spins, show none over 4 kJ/mol, though one between two of them wouldn't show, and that functional and basis tend to bind more than ωB97M-V does."}]}, {"whole_spin": "triplet", "tries": 264, "path": "The lowest found. A lower one may exist.", "stages": [{"saddle_between": "the reactants' complex and the product, by descents in DFT", "imaginary_mode_cm-1": "780i", "enthalpy_over_the_free_reactants_at_298_K_kJ_mol": {"ωB97M-V": -102.4, "PBE0-D3(BJ)": -111.9, "r²SCAN-D4": -110.7, "CCSD(T)": -116.8, "range": "14.4 kJ/mol, 13% of their mean size", "signs": "agree"}, "of_which_zero_point_kJ_mol": 2.5, "entropy_at_298_K_J_mol_K": -138.5, "parting": ["I–H 1.65 Å, order 0.88"], "forming": ["Ir–I 2.59 Å, order 0.64", "Ir–H 2.52 Å, order 0.10"], "charge_on_the_first_reactants_atoms_e": -0.2, "spin_on_them": 1.77, "structure_Å": "Ir 0.00 0.00 0.00; C 1.40 0.26 1.75; H 2.48 0.40 1.67; C 0.41 1.30 1.72; H 0.61 2.37 1.64; C -0.88 0.69 1.87; H -1.83 1.22 1.94; C -0.69 -0.72 2.00; H -1.47 -1.46 2.16; C 0.71 -0.98 1.92; H 1.18 -1.97 1.98; I 0.34 -0.94 -2.38; H -0.40 0.53 -2.43"}], "lowest_complexes_found": [{"what": "the reactants' complex", "enthalpy_over_the_free_reactants_at_298_K_kJ_mol": {"ωB97M-V": -122.0, "PW6B95-D3(BJ)": -124.6, "PBE0-D3(BJ)": -131.9, "r²SCAN-D4": -130.8, "range": "9.9 kJ/mol, 8% of their mean size", "signs": "agree"}, "entropy_at_298_K_J_mol_K": -141.0, "parting": ["I–H 1.62 Å, order 0.93"], "forming": ["Ir–I 2.54 Å, order 0.73", "Ir–H 3.39 Å, order 0.03"], "charge_on_the_first_reactants_atoms_e": -0.2, "spin_on_them": 1.88}]}], "rates": {"whole_spin": "singlet", "no_saddle": "The methods enter only by the reaction's free energy, so their agreement says nothing of the rate's error.", "°C": [100, 200, 300, 400], "log10_rate_constant_cm3_per_molecule_and_s": {"hard spheres": [-9.6, -9.6, -9.5, -9.5]}, "ωB97M-V_log10_chance_per_collision": [0.0, 0.0, 0.0, 0.0], "ωB97M-V_limited_at_300_°C_by": "the reactants' meeting, so this is only a ceiling, and the need to line up can make the real rate far lower"}, "doubts": ["A single product has to lose its energy in collisions, so at a reactor's low pressure the rate can be far lower, or the product may fall apart in another way.", "An open 5d shell has strong spin–orbit coupling, which is left out, and can move these energies by tens of kJ/mol.", "Some of these results are doubtful; see the notes after them."], "notes_on_the_results": {"doubts": ["The triplet saddle didn't converge in PW6B95-D3(BJ).", "The rate is the singlet path's, which the reactants in their lowest spins can reach only by a change of spin. That crossing wasn't calculated, and can make it far slower."]}, "run_times": ["search over shapes, conformers and spins, with the learned potential OrbMol-v2, 3 runs (2 to 13 atoms): 7 to 65 s each on 4 vCPUs (AMD EPYC, Intel Xeon).", "ωB97X-D3(BJ) relaxations and vibrations, and single points in four functionals, in PySCF, 2 runs (11 to 13 atoms): 973 to 1,081 s each on 8 vCPUs (AMD EPYC, Intel Xeon).", "ωB97X-D3(BJ) relaxations and vibrations, and single points in four functionals, in PySCF (2 atoms): 11 s on 4 vCPUs (AMD EPYC).", "search for a reaction's path, with the learned potential OrbMol-v2, 3 runs (13 atoms): 255 to 362 s each on 16 vCPUs (AMD EPYC).", "ωB97X-D3(BJ) single points along a path, in PySCF (13 atoms): 575 s on 8 vCPUs (Intel Xeon).", "ωB97X-D3(BJ) saddle search and vibrations, and single points in four functionals, in PySCF (13 atoms): 2,994 s on 8 vCPUs (AMD EPYC).", "ωB97X-D3(BJ) relaxation of a complex, its vibrations, and single points in four functionals, in PySCF (13 atoms): 1,068 s on 8 vCPUs (Intel Xeon).", "CCSD(T) in a triple-zeta basis, and MP2 in that and a quadruple-zeta one, in PySCF (13 atoms): 17,588 s on 32 vCPUs (AMD EPYC).", "CCSD(T) in a triple-zeta basis, and MP2 in that and a quadruple-zeta one, in PySCF, 2 runs (11 to 13 atoms): 2,358 to 4,381 s each on 16 vCPUs (AMD EPYC).", "CCSD(T) in a triple-zeta basis, and MP2 in that and a quadruple-zeta one, in PySCF (2 atoms): 5 s on 4 vCPUs (AMD EPYC)."]}